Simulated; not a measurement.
{"series": "Ordered monolayers: R–PO(OH)₂ → RPO₃H* + ½ H₂; bare Cu(111); 5.21 molecules per nm²", "what_changes": "the tail", "about": "These values are gathered from the members' own records, and the series may have further members that aren't given here. A pair of members is compared in the methods that have both. The methods disagree on it if two put it in opposite orders, each by more than any stated margin, and it's otherwise too close to tell if one is within that margin. Signs are counted likewise. A percentage is null where the mean size is within the margin. Agreement between methods doesn't show that they're right.", "quantities": [{"quantity": "the energy of the equation, per molecule, in eV", "methods_and_checks": ["Plane-wave PAW DFT in VASP 6.6.1, at 0 K with no vibrations. rev-vdW-DF2 relaxed the structures, and r²SCAN+rVV10, optB88-vdW and BEEF-vdW are single points on those. These calculations missed our marks against measured monolayers, as their changes of work function are off by 69 to 87%, mostly too negative, and their energies are unchecked. A second, harder search of 55 random layers found a packing over 0.1 eV lower for 3 of them, by up to 0.3 eV (16%). It moved their changes of work function, which depend strongly on the packing, by about 0.14 eV (12%) on average, and by up to 1.6 eV."], "members": [{"member": "R = ethyl", "rev-vdW-DF2": -1.38, "r²SCAN+rVV10": -1.68, "optB88-vdW": -1.58, "BEEF-vdW": -0.81}, {"member": "R = butyl", "rev-vdW-DF2": -1.55, "r²SCAN+rVV10": -1.86, "optB88-vdW": -1.83, "BEEF-vdW": -0.94}, {"member": "R = phenyl", "note": "This layer is overcrowded: in rev-vdW-DF2 that of 4.55 per nm², at -1.65 eV a molecule, is lower even per area.", "rev-vdW-DF2": -1.19, "r²SCAN+rVV10": -1.56, "optB88-vdW": -1.46, "BEEF-vdW": -0.39}, {"member": "R = octyl", "rev-vdW-DF2": -1.87, "r²SCAN+rVV10": -2.19, "optB88-vdW": -2.27, "BEEF-vdW": -1.19}, {"member": "R = 11-aminoundecyl", "rev-vdW-DF2": -2.24, "r²SCAN+rVV10": -2.59, "optB88-vdW": -2.79, "BEEF-vdW": -1.39}, {"member": "R = undec-10-enyl", "rev-vdW-DF2": -2.1, "r²SCAN+rVV10": -2.44, "optB88-vdW": -2.61, "BEEF-vdW": -1.3}, {"member": "R = undecyl", "rev-vdW-DF2": -2.15, "r²SCAN+rVV10": -2.49, "optB88-vdW": -2.67, "BEEF-vdW": -1.31}, {"member": "R = biphenyl-4-yl", "note": "This layer is overcrowded: in rev-vdW-DF2 that of 4.55 per nm², at -1.86 eV a molecule, is lower even per area.", "rev-vdW-DF2": -1.23, "r²SCAN+rVV10": -1.61, "optB88-vdW": -1.64, "BEEF-vdW": -0.19}, {"member": "R = dodecyl", "rev-vdW-DF2": -2.23, "r²SCAN+rVV10": -2.57, "optB88-vdW": -2.79, "BEEF-vdW": -1.38}, {"member": "R = octadecyl", "rev-vdW-DF2": -2.75, "r²SCAN+rVV10": -3.12, "optB88-vdW": -3.54, "BEEF-vdW": -1.71}], "agreement": {"margin": 0.1, "all methods": {"on_each_member's_sign": {"agree": 10, "disagree": 0}, "on_each_pair's_order": {"agree": 37, "disagree": 1, "too_close_to_tell": 7}}, "r²SCAN+rVV10 against rev-vdW-DF2": {"on_each_member's_sign": {"agree": 10, "disagree": 0}, "on_each_pair's_order": {"agree": 39, "disagree": 0, "too_close_to_tell": 6}, "mean_difference": -0.342, "mean_absolute_difference_as_percent_of_the_mean_size": 18.3, "mean_absolute_difference_in_changes_between_members_as_percent_of_their_mean_size": 5.2}, "optB88-vdW against rev-vdW-DF2": {"on_each_member's_sign": {"agree": 10, "disagree": 0}, "on_each_pair's_order": {"agree": 39, "disagree": 0, "too_close_to_tell": 6}, "mean_difference": -0.449, "mean_absolute_difference_as_percent_of_the_mean_size": 24.0, "mean_absolute_difference_in_changes_between_members_as_percent_of_their_mean_size": 33.4}, "BEEF-vdW against rev-vdW-DF2": {"on_each_member's_sign": {"agree": 10, "disagree": 0}, "on_each_pair's_order": {"agree": 38, "disagree": 0, "too_close_to_tell": 7}, "mean_difference": 0.808, "mean_absolute_difference_as_percent_of_the_mean_size": 43.2, "mean_absolute_difference_in_changes_between_members_as_percent_of_their_mean_size": 30.2}}}, {"quantity": "the change of work function, in eV", "methods_and_checks": ["Plane-wave PAW DFT in VASP 6.6.1, at 0 K with no vibrations. rev-vdW-DF2 relaxed the structures, and r²SCAN+rVV10, optB88-vdW and BEEF-vdW are single points on those. These calculations missed our marks against measured monolayers, as their changes of work function are off by 69 to 87%, mostly too negative, and their energies are unchecked. A second, harder search of 55 random layers found a packing over 0.1 eV lower for 3 of them, by up to 0.3 eV (16%). It moved their changes of work function, which depend strongly on the packing, by about 0.14 eV (12%) on average, and by up to 1.6 eV."], "members": [{"member": "R = ethyl", "rev-vdW-DF2": -1.12, "r²SCAN+rVV10": -1.16, "optB88-vdW": -1.06, "BEEF-vdW": -0.95}, {"member": "R = butyl", "rev-vdW-DF2": -1.1, "r²SCAN+rVV10": -1.14, "optB88-vdW": -1.03, "BEEF-vdW": -0.93}, {"member": "R = phenyl", "note": "This layer is overcrowded: in rev-vdW-DF2 that of 4.55 per nm², at -1.65 eV a molecule, is lower even per area.", "rev-vdW-DF2": -1.38, "r²SCAN+rVV10": -1.43, "optB88-vdW": -1.26, "BEEF-vdW": -1.21}, {"member": "R = octyl", "rev-vdW-DF2": -1.28, "r²SCAN+rVV10": -1.33, "optB88-vdW": -1.23, "BEEF-vdW": -1.11}, {"member": "R = 11-aminoundecyl", "rev-vdW-DF2": -0.94, "r²SCAN+rVV10": -1.0, "optB88-vdW": -0.88, "BEEF-vdW": -0.76}, {"member": "R = undec-10-enyl", "rev-vdW-DF2": -0.71, "r²SCAN+rVV10": -0.73, "optB88-vdW": -0.66, "BEEF-vdW": -0.53}, {"member": "R = undecyl", "rev-vdW-DF2": -1.08, "r²SCAN+rVV10": -1.12, "optB88-vdW": -1.05, "BEEF-vdW": -0.91}, {"member": "R = biphenyl-4-yl", "note": "This layer is overcrowded: in rev-vdW-DF2 that of 4.55 per nm², at -1.86 eV a molecule, is lower even per area.", "rev-vdW-DF2": -1.38, "r²SCAN+rVV10": -1.44, "optB88-vdW": -1.24, "BEEF-vdW": -1.21}, {"member": "R = dodecyl", "rev-vdW-DF2": -1.08, "r²SCAN+rVV10": -1.12, "optB88-vdW": -1.03, "BEEF-vdW": -0.91}, {"member": "R = octadecyl", "rev-vdW-DF2": -1.07, "r²SCAN+rVV10": -1.1, "optB88-vdW": -1.02, "BEEF-vdW": -0.89}], "agreement": {"margin": 0.3, "all methods": {"on_each_member's_sign": {"agree": 10, "disagree": 0}, "on_each_pair's_order": {"agree": 11, "disagree": 0, "too_close_to_tell": 34}}, "r²SCAN+rVV10 against rev-vdW-DF2": {"on_each_member's_sign": {"agree": 10, "disagree": 0}, "on_each_pair's_order": {"agree": 13, "disagree": 0, "too_close_to_tell": 32}, "mean_difference": -0.043, "mean_absolute_difference_as_percent_of_the_mean_size": 3.9, "mean_absolute_difference_in_changes_between_members_as_percent_of_their_mean_size": null}, "optB88-vdW against rev-vdW-DF2": {"on_each_member's_sign": {"agree": 10, "disagree": 0}, "on_each_pair's_order": {"agree": 11, "disagree": 0, "too_close_to_tell": 34}, "mean_difference": 0.068, "mean_absolute_difference_as_percent_of_the_mean_size": 6.1, "mean_absolute_difference_in_changes_between_members_as_percent_of_their_mean_size": null}, "BEEF-vdW against rev-vdW-DF2": {"on_each_member's_sign": {"agree": 10, "disagree": 0}, "on_each_pair's_order": {"agree": 13, "disagree": 0, "too_close_to_tell": 32}, "mean_difference": 0.173, "mean_absolute_difference_as_percent_of_the_mean_size": 15.5, "mean_absolute_difference_in_changes_between_members_as_percent_of_their_mean_size": null}}}]}